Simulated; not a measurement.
{"formula": "LaCuIn2", "space_group": "I4/mmm", "property": "Bader charges", "method": {"name": "r²SCAN, with Bader's analysis of the density", "program": "our DFT code", "known_error": "In our tests on over 100 crystals, our DFT code's and VASP's mean charges of an element differed by 0.01 e in the median, and by about 0.3 e at most, in perchlorates, where our DFT code's match a calculation with all the electrons."}, "notes": ["Sites are numbered by element in the order of the structure's list, and are given only where an element's atoms differ by 0.05 e or more.", "A Bader charge is not an oxidation state: in a salt it's usually smaller, and in an alloy it also counts how the atoms share the space.", "Our own script averages the atoms' charges, and gives any maximum of the density on a bond between two like atoms of a non-metal or metalloid to those atoms.", "Electrons between the atoms, as in an electride, count as an atom's unless the density has a maximum there."], "structure": {"cell": {"a": 4.782, "c": 16.632}, "sites": [["La", "4e", 0, 0, 0.1416], ["Cu", "4d", 0, 0.5, 0.25], ["In", "4c", 0, 0.5, 0], ["In", "4e", 0, 0, 0.3468]], "relaxed_in": "r²SCAN", "starting_structure": "a guess, made by putting other elements into a known structure and scaling its cell"}, "values": {"mean_charges_e": {"La": 1.28, "Cu": -0.58, "In": -0.35}, "charges_of_unlike_sites_e": {"In1": -0.39, "In2": -0.31}, "mean_basin_volumes_Å3": {"La": 22.5, "Cu": 18.1, "In": 27.3}}, "ground_state": {"method": "r²SCAN", "program": "our DFT code", "energy_above_hull_meV_per_atom": 68, "magnetic_order": "none"}, "run_times": {"this_property": ["Our DFT code, r²SCAN single point with Bader charges (8 atoms, 512 k-points): 26 s on 4 vCPUs (Intel Xeon)."]}}